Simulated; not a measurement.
{"series": "Wet etching by water, helped by NH₄⁺, with 3 further water molecules: Si–OSiH₃, with F or OSiH₃ on the centre", "what_changes": "the number of OSiH₃ groups on the centre", "about": "These values are gathered from the members' own records, and the series may have further members that aren't given here. A pair of members is compared in the methods that have both. The methods disagree on it if two put it in opposite orders, each by more than any stated margin, and it's otherwise too close to tell if one is within that margin. Signs are counted likewise. A percentage is null where the mean size is within the margin. Agreement between methods doesn't show that they're right.", "quantities": [{"quantity": "the free-energy barrier at 25 °C, in kJ/mol, as the largest rise from the separate reactants, their complex or an intermediate", "methods_and_checks": ["Each cluster is a free molecule, whose name gives the bond that breaks after a dash, or as atoms 1 and 2 of its SMILES, and one step's rate isn't a film's etch rate. The functionals' values are def2-TZVPD single points by PySCF 2.15.1, in SMD water unless another continuum is named, on B3LYP-D4's structures, which a learned potential proposed, and with B3LYP-D4's vibrations. Any CCSD(T) is Psi4 1.11's DLPNO, with MP2's correction to the basis limit and ωB97M-V's solvation. The separate reactants are the cluster alone, and the etchant with its waters, each at 1 mol/L but for water, which is pure. Every method's barrier is along the path whose top is the lowest found by ωB97M-V, though it may start from a minimum beside that path, and every method's highest free energy is on that same path, which needn't be the lowest by the other methods. These calculations missed their check against measurements. ωB97M-V's barriers are 13 kJ/mol (17%) off on average for molecules in water, and order 49 of 53 clearly different pairs rightly, but its differences are about as far off as the measured ones are large. Against films' etch rates it's 27 kJ/mol (30%) off for Si, Ge and their compounds, and 44 (54%) too low for metals' oxides. It orders only 24 of 35 clear pairs of films rightly, and wrongly makes nitride faster than silica in dilute HF, and Ge slower than Si in H₂O₂.", "Water's own path also runs in such a bath, so a barrier above water's doesn't mean that this etchant slows the step."], "members": [{"member": "SiF₃–OSiH₃", "note": "Associative.", "ωB97M-V": 50.5, "PBE0-D3(BJ)": 50.0, "r²SCAN-D4": 38.9, "LC-ωPBE-D3(BJ)": 56.2, "ωB97M-V in C-PCM": 59.6}, {"member": "Si(OSiH₃)F₂–OSiH₃", "note": "Associative.", "ωB97M-V": 63.5, "PBE0-D3(BJ)": 63.4, "r²SCAN-D4": 54.4, "LC-ωPBE-D3(BJ)": 68.2, "ωB97M-V in C-PCM": 67.7}, {"member": "Si(OSiH₃)₂F–OSiH₃", "note": "Associative.", "ωB97M-V": 74.8, "PBE0-D3(BJ)": 71.6, "r²SCAN-D4": 63.2, "LC-ωPBE-D3(BJ)": 73.1, "ωB97M-V in C-PCM": 89.0}], "agreement": {"margin": 4.0, "all methods": {"on_each_member's_sign": {"agree": 3, "disagree": 0}, "on_each_pair's_order": {"agree": 3, "disagree": 0}}, "PBE0-D3(BJ) against ωB97M-V": {"on_each_member's_sign": {"agree": 3, "disagree": 0}, "on_each_pair's_order": {"agree": 3, "disagree": 0}, "mean_difference": -1.27, "mean_absolute_difference_as_percent_of_the_mean_size": 2.0, "mean_absolute_difference_in_changes_between_members_as_percent_of_their_mean_size": 12.8}, "r²SCAN-D4 against ωB97M-V": {"on_each_member's_sign": {"agree": 3, "disagree": 0}, "on_each_pair's_order": {"agree": 3, "disagree": 0}, "mean_difference": -10.8, "mean_absolute_difference_as_percent_of_the_mean_size": 17.1, "mean_absolute_difference_in_changes_between_members_as_percent_of_their_mean_size": 10.3}, "LC-ωPBE-D3(BJ) against ωB97M-V": {"on_each_member's_sign": {"agree": 3, "disagree": 0}, "on_each_pair's_order": {"agree": 3, "disagree": 0}, "mean_difference": 2.9, "mean_absolute_difference_as_percent_of_the_mean_size": 6.4, "mean_absolute_difference_in_changes_between_members_as_percent_of_their_mean_size": 30.5}, "ωB97M-V in C-PCM against ωB97M-V": {"on_each_member's_sign": {"agree": 3, "disagree": 0}, "on_each_pair's_order": {"agree": 3, "disagree": 0}, "mean_difference": 9.17, "mean_absolute_difference_as_percent_of_the_mean_size": 14.6, "mean_absolute_difference_in_changes_between_members_as_percent_of_their_mean_size": 41.2}}}, {"quantity": "the path's highest free energy above the separate reactants at 25 °C, in kJ/mol", "methods_and_checks": ["Each cluster is a free molecule, whose name gives the bond that breaks after a dash, or as atoms 1 and 2 of its SMILES, and one step's rate isn't a film's etch rate. The functionals' values are def2-TZVPD single points by PySCF 2.15.1, in SMD water unless another continuum is named, on B3LYP-D4's structures, which a learned potential proposed, and with B3LYP-D4's vibrations. Any CCSD(T) is Psi4 1.11's DLPNO, with MP2's correction to the basis limit and ωB97M-V's solvation. The separate reactants are the cluster alone, and the etchant with its waters, each at 1 mol/L but for water, which is pure. Every method's barrier is along the path whose top is the lowest found by ωB97M-V, though it may start from a minimum beside that path, and every method's highest free energy is on that same path, which needn't be the lowest by the other methods. These calculations missed their check against measurements. ωB97M-V's barriers are 13 kJ/mol (17%) off on average for molecules in water, and order 49 of 53 clearly different pairs rightly, but its differences are about as far off as the measured ones are large. Against films' etch rates it's 27 kJ/mol (30%) off for Si, Ge and their compounds, and 44 (54%) too low for metals' oxides. It orders only 24 of 35 clear pairs of films rightly, and wrongly makes nitride faster than silica in dilute HF, and Ge slower than Si in H₂O₂.", "Water's own path also runs in such a bath, so a barrier above water's doesn't mean that this etchant slows the step."], "members": [{"member": "SiF₃–OSiH₃", "ωB97M-V": 50.5, "PBE0-D3(BJ)": 50.0, "r²SCAN-D4": 38.9, "LC-ωPBE-D3(BJ)": 56.2, "ωB97M-V in C-PCM": 59.6}, {"member": "Si(OSiH₃)F₂–OSiH₃", "ωB97M-V": 63.5, "PBE0-D3(BJ)": 63.4, "r²SCAN-D4": 54.4, "LC-ωPBE-D3(BJ)": 68.2, "ωB97M-V in C-PCM": 67.7}, {"member": "Si(OSiH₃)₂F–OSiH₃", "ωB97M-V": 74.8, "PBE0-D3(BJ)": 71.6, "r²SCAN-D4": 63.2, "LC-ωPBE-D3(BJ)": 73.1, "ωB97M-V in C-PCM": 89.0}], "agreement": {"margin": 4.0, "all methods": {"on_each_member's_sign": {"agree": 3, "disagree": 0}, "on_each_pair's_order": {"agree": 3, "disagree": 0}}, "PBE0-D3(BJ) against ωB97M-V": {"on_each_member's_sign": {"agree": 3, "disagree": 0}, "on_each_pair's_order": {"agree": 3, "disagree": 0}, "mean_difference": -1.27, "mean_absolute_difference_as_percent_of_the_mean_size": 2.0, "mean_absolute_difference_in_changes_between_members_as_percent_of_their_mean_size": 12.8}, "r²SCAN-D4 against ωB97M-V": {"on_each_member's_sign": {"agree": 3, "disagree": 0}, "on_each_pair's_order": {"agree": 3, "disagree": 0}, "mean_difference": -10.8, "mean_absolute_difference_as_percent_of_the_mean_size": 17.1, "mean_absolute_difference_in_changes_between_members_as_percent_of_their_mean_size": 10.3}, "LC-ωPBE-D3(BJ) against ωB97M-V": {"on_each_member's_sign": {"agree": 3, "disagree": 0}, "on_each_pair's_order": {"agree": 3, "disagree": 0}, "mean_difference": 2.9, "mean_absolute_difference_as_percent_of_the_mean_size": 6.4, "mean_absolute_difference_in_changes_between_members_as_percent_of_their_mean_size": 30.5}, "ωB97M-V in C-PCM against ωB97M-V": {"on_each_member's_sign": {"agree": 3, "disagree": 0}, "on_each_pair's_order": {"agree": 3, "disagree": 0}, "mean_difference": 9.17, "mean_absolute_difference_as_percent_of_the_mean_size": 14.6, "mean_absolute_difference_in_changes_between_members_as_percent_of_their_mean_size": 41.2}}}]}